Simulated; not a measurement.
{"material": "perovskite BaTiO₃ with 1 La for Ba and 1 Sc for Ti in 8 formula units, with its cations in a quasi-random order, stress-free", "wanted": "its energy against competing phases", "series": ["perovskite ATiO₃ with 1 La for A and 1 Sc for Ti in 8 formula units, with its cations in a quasi-random order, stress-free: A changes", "perovskite BaTiO₃ with 1 La for Ba and 1 M for Ti in 8 formula units, with its cations in a quasi-random order, stress-free: M changes", "perovskite BaTiO₃ with 1 La for Ba in 8 formula units, made neutral, with its cations in a quasi-random order, stress-free: what makes it neutral changes", "perovskite BaTiO₃ with n times 1 La for Ba and 1 Sc for Ti, with its cations in a quasi-random order, stress-free: the share changes", "perovskite BaTiO₃ with 1 M for Ba and 1 Sc for Ti in 8 formula units, with its cations in a quasi-random order, stress-free: M changes"], "method": "Plane-wave PAW DFT in VASP 6.6.1 (a patched build, r10), at 0 K and without spin, in a neutral periodic cell, Ba₇LaTi₇ScO₂₄. It has a cutoff of 600 eV, mostly the GW potentials, a correction for Pulay stress, and 8 k-points, moved a quarter of a step off Γ. Its cations' order is the one in that cell whose pair correlations are nearest to a random alloy's. The learned potential PET-MAD searched for distortions from 34 shaken starts, and PBEsol relaxed its lowest 3 minima and went on from the lowest. Each functional relaxed the atoms and the lattice itself, and went on downhill wherever a vibration at Γ was unstable, alone or with a strain, whose stiffness was taken from the learned potential. So only distortions with this cell's period were tried. Each other phase has its own search and relaxations, in a cell and on a k-mesh of its own. HSE06's energies are for the r²SCAN+rVV10 structures, as PBEsol's on a fine k-mesh plus the hybrid's change from it on a coarse one.", "definitions": "A formula unit is that of the undoped host, BaTiO₃, with its share of any added or missing atoms. Energies have no zero-point or thermal part, and no surfaces. A cell's framework is the bonds of the cations on Ti's sites, up to 1.3 times each one's mean length. The cell counts as its phase while it keeps most of the ideal framework's bonds, gains few others, and keeps roughly its shape, so it may be tilted, distorted, or rebuilt around a dopant. Coordinations are Hoppe's effective ones. Other compounds of these elements, which weren't tried, may lie lower.", "known_errors": ["These energies have no check against measurements for such oxides.", "In four cases, finer k-meshes moved these energies by up to 1.5 meV per formula unit (6% of that difference), and HSE06's by up to 4 meV (1% of that one).", "A doped cell is one arrangement, and not an average over them. So the arrangement, and the cell's shape, can decide the sign of a change, and of a trend with the share.", "The learned potential slightly favours polar forms. Of the first 135 cells that were searched again from another seed, two ended lower, by 1 and 4 meV per formula unit. "], "a_formula_unit_could_split_into": {"perovskite BaTiO₃": 0.875, "perovskite LaScO₃": 0.125}, "its energy over the compounds into which it could split, in meV per formula unit": {"r²SCAN+rVV10": -14.9, "PBEsol": -0.6, "LDA": -3.2, "HSE06": -12.9, "methods_agree_on_the_sign": "too close to tell"}, "each_phase_in_r²SCAN+rVV10": {"perovskite": {"space_group": "R3m", "a_b_c_A": [4.008, 4.008, 4.008], "volume_per_formula_unit_A3": 64.36, "mean_bond_A_and_coordination": {"Ba": [2.841, 11.9], "La": [2.716, 11.0], "Ti": [1.95, 5.3], "Sc": [2.094, 6.0]}, "framework's_bonds": {"ideal": 48, "lost": 0, "new": 0}, "largest_shift_from_an_ideal_site_A": 0.2, "HSE06_gap_eV": 3.87}, "perovskite BaTiO₃": {"space_group": "R3m", "a_b_c_A": [4.005, 4.005, 4.007], "volume_per_formula_unit_A3": 64.27, "mean_bond_A_and_coordination": {"Ba": [2.829, 11.9], "Ti": [1.952, 5.1]}, "framework's_bonds": {"ideal": 24, "lost": 0, "new": 0}, "largest_shift_from_an_ideal_site_A": 0.19, "HSE06_gap_eV": 3.87}, "perovskite LaScO₃": {"space_group": "Pnma", "a_b_c_A": [4.045, 4.045, 4.036], "volume_per_formula_unit_A3": 66.01, "mean_bond_A_and_coordination": {"La": [2.518, 6.6], "Sc": [2.098, 6.0]}, "framework's_bonds": {"ideal": 24, "lost": 0, "new": 0}, "largest_shift_from_an_ideal_site_A": 0.58, "HSE06_gap_eV": 5.87}}, "run_times": ["a search with the learned potential PET-MAD, 3 runs (20 to 40 atoms): 70 to 338 s each on 16 vCPUs (AMD EPYC).", "PBEsol relaxation in VASP, 4 runs (40 atoms): 290 to 1,164 s each on 32 vCPUs (AMD EPYC, Intel Xeon).", "PBEsol forces on displaced atoms in VASP, 3 runs (40 atoms): 1,939 to 2,775 s each on 32 vCPUs (AMD EPYC).", "r²SCAN+rVV10 relaxation in VASP, 2 runs (40 atoms): 941 to 1,376 s each on 32 vCPUs (AMD EPYC, Intel Xeon).", "PBEsol permittivity and Born charges by perturbation theory in VASP, 2 runs (40 atoms): 2,310 to 3,142 s each on 32 vCPUs (AMD EPYC).", "r²SCAN+rVV10 forces on displaced atoms in VASP, 2 runs (40 atoms): 997 to 1,556 s each on 32 vCPUs (AMD EPYC).", "r²SCAN+rVV10 relaxation under constant forces in VASP, 2 runs (40 atoms): 1,596 to 1,842 s each on 32 vCPUs (AMD EPYC, Intel Xeon).", "r²SCAN+rVV10 levels on a fine mesh in VASP (40 atoms): 737 s on 32 vCPUs (AMD EPYC).", "PBEsol relaxation under constant forces in VASP, 2 runs (40 atoms): 406 to 420 s each on 32 vCPUs (AMD EPYC).", "PBEsol levels on a fine mesh in VASP, 2 runs (40 atoms): 517 to 738 s each on 32 vCPUs (AMD EPYC).", "LDA relaxation in VASP (40 atoms): 713 s on 32 vCPUs (AMD EPYC).", "LDA forces on displaced atoms in VASP (40 atoms): 1,617 s on 32 vCPUs (AMD EPYC).", "LDA permittivity and Born charges by perturbation theory in VASP (40 atoms): 4,636 s on 32 vCPUs (Intel Xeon).", "LDA relaxation under constant forces in VASP, 2 runs (40 atoms): 550 to 809 s each on 32 vCPUs (AMD EPYC, Intel Xeon).", "LDA levels on a fine mesh in VASP (40 atoms): 425 s on 32 vCPUs (Intel Xeon).", "HSE06 single point in VASP, 3 runs (20 to 40 atoms): 379 to 823 s each on 32 vCPUs (AMD EPYC).", "dielectric-dependent hybrid single point in VASP (40 atoms): 1,145 s on 32 vCPUs (AMD EPYC).", "PBEsol relaxation in VASP, 6 runs (20 atoms): 166 to 726 s each on 16 vCPUs (AMD EPYC, Intel Xeon).", "PBEsol forces on displaced atoms in VASP, 4 runs (20 atoms): 767 to 1,097 s each on 16 vCPUs (AMD EPYC).", "r²SCAN+rVV10 relaxation in VASP, 2 runs (20 atoms): 628 to 643 s each on 16 vCPUs (AMD EPYC, Intel Xeon).", "PBEsol permittivity and Born charges by perturbation theory in VASP, 2 runs (20 atoms): 1,120 to 2,696 s each on 16 vCPUs (AMD EPYC, Intel Xeon).", "r²SCAN+rVV10 forces on displaced atoms in VASP, 4 runs (20 atoms): 716 to 1,093 s each on 16 vCPUs (AMD EPYC, Intel Xeon).", "LDA relaxation in VASP, 2 runs (20 atoms): 174 to 294 s each on 16 vCPUs (AMD EPYC, Intel Xeon).", "LDA forces on displaced atoms in VASP, 2 runs (20 atoms): 513 to 547 s each on 16 vCPUs (AMD EPYC).", "PBEsol levels on a fine mesh in VASP, 2 runs (20 atoms): 169 to 291 s each on 16 vCPUs (AMD EPYC)."]}